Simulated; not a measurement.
{"series": "Core-level shifts of the host's atoms around a guest on a site of Y next to an interstitial H in bixbyite Y₂O₃", "what_changes": "the guest and the charge, and with them at times the shape or the kind of site", "about": "These values are gathered from the members' own records, and the series may have further members that aren't given here. A pair of members is compared in the methods that have both. The methods disagree on it if two put it in opposite orders, each by more than any stated margin, and it's otherwise too close to tell if one is within that margin. Signs are counted likewise. A percentage is null where the mean size is within the margin. Agreement between methods doesn't show that they're right.", "quantities": [{"quantity": "the O 1s shift of any O that is bonded to H, or else of the defect's own O, or else of the one whose bonds it changes most, or if our count of bonds finds none, of the one within 5.5 Å that has the largest initial-state shift, against its own site in the perfect crystal (or, if it's on none, the mean of the sites), in eV", "methods_and_checks": ["Each is a ΔSCF shift in VASP, with a whole core hole, on r²SCAN's structure in a cell of 160 sites, and is positive for a higher binding energy. A small v is a vacancy. This method missed its lab check: r²SCAN's shifts of hosts' atoms were a mean 56% off those measured for the same bonds at surfaces, at interfaces and in films, mostly too large at charged defects and too small at neutral ones, and its shifts of guests were 89% off. That of Si–H in silicon had the wrong sign, and no metal's line was checked."], "members": [{"member": "Al_Y–H_i(+1)", "note": "The O is on or near a site of its own, 1.0 Å from the nearest part of the defect, and has 1 H at 0.99 Å, 3 Y at 2.34 to 2.46 Å, 1 Al at 2.79 Å and 1 O at 2.79 Å. The site of Y that holds Al is of kind 2 of 2, which has 6 O at 2.25 to 2.33 Å in the perfect crystal.", "r²SCAN": 2.14, "HSE06": 2.17, "PBEsol": 1.95}, {"member": "Ca_Y–H_i(0)", "note": "The O is on or near a site of its own, 1.0 Å from the nearest part of the defect, and has 1 H at 0.99 Å, 3 Y at 2.34 to 2.62 Å, 1 Ca at 2.45 Å and 1 O at 2.80 Å. The site of Y that holds Ca is of kind 1 of 2, which has 6 O at 2.28 Å in the perfect crystal.", "r²SCAN": 2.47, "HSE06": 2.5, "PBEsol": 2.24}, {"member": "Ge_Y–H_i(+2)", "note": "The O is on or near a site of its own, 1.0 Å from the nearest part of the defect, and has 1 H at 0.99 Å, 3 Y at 2.28 to 2.33 Å and 1 O at 2.61 Å. The site of Y that holds Ge is of kind 2 of 2, which has 6 O at 2.25 to 2.33 Å in the perfect crystal.", "r²SCAN": 2.6, "HSE06": 2.65, "PBEsol": 2.39}, {"member": "Ge_Y–H_i(0)", "note": "The O is on or near a site of its own, 1.0 Å from the nearest part of the defect, and has 1 H at 1.00 Å and 3 Y at 2.27 to 2.39 Å. The site of Y that holds Ge is of kind 1 of 2, which has 6 O at 2.28 Å in the perfect crystal.", "r²SCAN": 1.5, "HSE06": 1.52, "PBEsol": 1.41}, {"member": "Hf_Y–H_i(0)", "note": "The O is on or near a site of its own, 2.1 Å from the nearest part of the defect, and has 1 Hf at 2.14 Å and 3 Y at 2.28 to 2.37 Å. The site of Y that holds Hf is of kind 1 of 2, which has 6 O at 2.28 Å in the perfect crystal. Another O's initial-state shift in r²SCAN is the other way, -0.22 eV against this one's +0.36.", "r²SCAN": 0.36, "HSE06": 0.38, "PBEsol": 0.33}, {"member": "Si_Y–H_i(+2)", "note": "The O is on or near a site of its own, 1.0 Å from the nearest part of the defect, and has 1 H at 0.99 Å, 3 Y at 2.26 to 2.31 Å and 1 O at 2.58 Å. The site of Y that holds Si is of kind 2 of 2, which has 6 O at 2.25 to 2.33 Å in the perfect crystal.", "r²SCAN": 2.55, "HSE06": 2.59, "PBEsol": 2.35}, {"member": "Si_Y–H_i(0)", "note": "The O is on or near a site of its own, 1.7 Å from the nearest part of the defect, and has 1 Si at 1.68 Å and 3 Y at 2.40 to 2.55 Å. The site of Y that holds Si is of kind 1 of 2, which has 6 O at 2.28 Å in the perfect crystal.", "r²SCAN": 1.36, "HSE06": 1.36, "PBEsol": 1.23}, {"member": "Zr_Y–H_i(0)", "note": "The O is on or near a site of its own, 2.1 Å from the nearest part of the defect, and has 1 Zr at 2.15 Å and 3 Y at 2.30 to 2.39 Å. The site of Y that holds Zr is of kind 1 of 2, which has 6 O at 2.28 Å in the perfect crystal. Another O's initial-state shift in r²SCAN is the other way, -0.22 eV against this one's +0.38.", "r²SCAN": 0.31, "HSE06": 0.34, "PBEsol": 0.29}], "agreement": {"margin": 0.1, "all methods": {"on_each_member's_sign": {"agree": 8, "disagree": 0}, "on_each_pair's_order": {"agree": 25, "disagree": 0, "too_close_to_tell": 3}}, "HSE06 against r²SCAN": {"on_each_member's_sign": {"agree": 8, "disagree": 0}, "on_each_pair's_order": {"agree": 25, "disagree": 0, "too_close_to_tell": 3}, "mean_difference": 0.0275, "mean_absolute_difference_as_percent_of_the_mean_size": 1.7, "mean_absolute_difference_in_changes_between_members_as_percent_of_their_mean_size": 1.6}, "PBEsol against r²SCAN": {"on_each_member's_sign": {"agree": 8, "disagree": 0}, "on_each_pair's_order": {"agree": 25, "disagree": 0, "too_close_to_tell": 3}, "mean_difference": -0.138, "mean_absolute_difference_as_percent_of_the_mean_size": 8.3, "mean_absolute_difference_in_changes_between_members_as_percent_of_their_mean_size": 8.9}}}, {"quantity": "the Y 3d shift of the defect's own Y, or else of the one whose bonds it changes most, or if our count of bonds finds none, of the one within 5.5 Å that has the largest initial-state shift, against its own site in the perfect crystal (or, if it's on none, the mean of the sites), in eV", "methods_and_checks": ["Each is a ΔSCF shift in VASP, with a whole core hole, on r²SCAN's structure in a cell of 160 sites, and is positive for a higher binding energy. A small v is a vacancy. This method missed its lab check: r²SCAN's shifts of hosts' atoms were a mean 56% off those measured for the same bonds at surfaces, at interfaces and in films, mostly too large at charged defects and too small at neutral ones, and its shifts of guests were 89% off. That of Si–H in silicon had the wrong sign, and no metal's line was checked."], "members": [{"member": "Al_Y–H_i(+1)", "note": "The Y is on or near a site of its own, 4.0 Å from the nearest part of the defect, and has 6 O at 2.22 to 2.46 Å. It was chosen for its initial-state shift. The site of Y that holds Al is of kind 2 of 2, which has 6 O at 2.25 to 2.33 Å in the perfect crystal.", "r²SCAN": 0.56, "HSE06": 0.58, "PBEsol": 0.53}, {"member": "Ca_Y–H_i(0)", "note": "The Y is on or near a site of its own, 2.4 Å from the nearest part of the defect, and has 6 O at 2.23 to 2.34 Å and 1 H at 2.36 Å. The site of Y that holds Ca is of kind 1 of 2, which has 6 O at 2.28 Å in the perfect crystal. Another Y's initial-state shift in r²SCAN is the other way, -0.17 eV against this one's +0.08.", "r²SCAN": 0.08, "HSE06": 0.09, "PBEsol": 0.06}, {"member": "Ge_Y–H_i(+2)", "note": "The Y is on or near a site of its own, 2.3 Å from the nearest part of the defect, and has 6 O at 2.22 to 2.42 Å and 1 H at 2.33 Å. The site of Y that holds Ge is of kind 2 of 2, which has 6 O at 2.25 to 2.33 Å in the perfect crystal.", "r²SCAN": 0.71, "HSE06": 0.75, "PBEsol": 0.67}, {"member": "Hf_Y–H_i(0)", "note": "The Y is on or near a site of its own, 2.3 Å from the nearest part of the defect, and has 6 O at 2.23 to 2.43 Å and 1 H at 2.28 Å. The site of Y that holds Hf is of kind 1 of 2, which has 6 O at 2.28 Å in the perfect crystal.", "r²SCAN": 0.05, "HSE06": 0.04, "PBEsol": 0.03}, {"member": "Si_Y–H_i(+2)", "note": "The Y is on or near a site of its own, 2.3 Å from the nearest part of the defect, and has 6 O at 2.22 to 2.45 Å and 1 H at 2.33 Å. The site of Y that holds Si is of kind 2 of 2, which has 6 O at 2.25 to 2.33 Å in the perfect crystal.", "r²SCAN": 0.77, "HSE06": 0.81, "PBEsol": 0.73}, {"member": "Zr_Y–H_i(0)", "note": "The Y is on or near a site of its own, 2.3 Å from the nearest part of the defect, and has 6 O at 2.23 to 2.43 Å and 1 H at 2.28 Å. The site of Y that holds Zr is of kind 1 of 2, which has 6 O at 2.28 Å in the perfect crystal.", "r²SCAN": 0.05, "HSE06": 0.03, "PBEsol": 0.03}], "agreement": {"margin": 0.1, "all methods": {"on_each_member's_sign": {"agree": 3, "disagree": 0, "too_close_to_tell": 3}, "on_each_pair's_order": {"agree": 11, "disagree": 0, "too_close_to_tell": 4}}, "HSE06 against r²SCAN": {"on_each_member's_sign": {"agree": 3, "disagree": 0, "too_close_to_tell": 3}, "on_each_pair's_order": {"agree": 11, "disagree": 0, "too_close_to_tell": 4}, "mean_difference": 0.0133, "mean_absolute_difference_as_percent_of_the_mean_size": 6.3, "mean_absolute_difference_in_changes_between_members_as_percent_of_their_mean_size": 7.6}, "PBEsol against r²SCAN": {"on_each_member's_sign": {"agree": 3, "disagree": 0, "too_close_to_tell": 3}, "on_each_pair's_order": {"agree": 11, "disagree": 0, "too_close_to_tell": 4}, "mean_difference": -0.0283, "mean_absolute_difference_as_percent_of_the_mean_size": 7.7, "mean_absolute_difference_in_changes_between_members_as_percent_of_their_mean_size": 2.8}}}]}